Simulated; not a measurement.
{"formula": "Pt2Si3", "space_group": "Pnma", "property": "Bader charges", "method": {"name": "r²SCAN, with Bader's analysis of the density", "program": "our DFT code", "known_error": "In our tests on over 100 crystals, our DFT code's and VASP's mean charges of an element differed by 0.01 e in the median, and by about 0.3 e at most, in perchlorates, where our DFT code's match a calculation with all the electrons."}, "notes": ["Sites are numbered by element in the order of the structure's list, and are given only where an element's atoms differ by 0.05 e or more.", "A Bader charge is not an oxidation state: in a salt it's usually smaller, and in an alloy it also counts how the atoms share the space.", "Our own script averages the atoms' charges, and gives any maximum of the density on a bond between two like atoms of a non-metal or metalloid to those atoms.", "Electrons between the atoms, as in an electride, count as an atom's unless the density has a maximum there.", "The values leave out spin–orbit coupling."], "structure": {"cell": {"a": 15.877, "b": 3.329, "c": 6.065}, "sites": [["Pt", "4c", 0.0082, 0.25, 0.1981], ["Pt", "4c", 0.3299, 0.25, 0.2079], ["Si", "4c", 0.0686, 0.25, 0.5609], ["Si", "4c", 0.2704, 0.25, 0.8365], ["Si", "4c", 0.3857, 0.25, 0.5894]], "relaxed_in": "r²SCAN", "starting_structure": "a guess, made by putting other elements into another crystal's structure, and relaxing or resizing it with learned potentials"}, "values": {"mean_charges_e": {"Pt": -1.41, "Si": 0.94}, "charges_of_unlike_sites_e": {"Pt1": -1.35, "Pt2": -1.47, "Si1": 1.1, "Si2": 0.95, "Si3": 0.76}, "mean_basin_volumes_Å3": {"Pt": 21.4, "Si": 12.4}}, "ground_state": {"method": "r²SCAN", "program": "our DFT code", "energy_above_hull_meV_per_atom": 14, "magnetic_order": "none"}, "run_times": {"this_property": ["Our DFT code, r²SCAN single point with Bader charges (20 atoms, 264 k-points): 26 s on 16 vCPUs (AMD EPYC)."]}}